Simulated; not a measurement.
{"material": "P-62m TaN(11-20) on P-4m2 AlInAs₂(001) [zincblende (100)]", "family": "metals on semiconductors and insulators", "design": {"substrate": "AlInAs2", "film": "TaN", "fit": 1}, "method": "One abrupt interface between two stoichiometric slabs in vacuum, at 0 K, with the film strained to the substrate. Indices are on the axes of each space group's standard setting. Each crystal was relaxed beforehand in r²SCAN+rVV10 in VASP. The learned potential PET-MAD ranked its faces and endings, and with D3 chose the arrangement, and but for magnetic metals and some other magnets set the film's thinning and inner displacements and each slab's far face, which DFT holds as they are. r²SCAN+rVV10 in our DFT code (PAW, 480 eV, dipole correction) relaxed up to 6 Å on each side of the interface, and the same atoms of each slab alone, for up to three pairs of endings. The values are those of the pair with the highest work of separation less the cost of its two cuts, which is the potential's less what the bare slabs gain in DFT. That pair's bare film is then compared, by its shape, with a table, made once beforehand, of the substrates that this library's calculations relaxed for the same cut of its face. Here the most like of them lies clearly above the lowest in a cell that tiles this one, of those with no more paired anions. So the film is also started from that lowest slab, strained to fit, and relaxed and run in the same way as the search's. It ends 0.47 J/m² lower, so the work of separation, the film's bare levels and the dipole are that film's. Band edges are those of the unstrained bulk crystals in HSE06, plus any spin–orbit shift, lined up by the atoms' potentials in each slab's middle, and followed to the interface along any field there. The spin–orbit shifts of AlInAs₂ are from r²SCAN in VASP.", "check_against_measurements": {"summary": "The barriers were compared with published measurements on 249 pairs, whatever face was measured and with a pair's two barriers related by its measured gap, and were 0.45 eV off for electrons and 0.53 for holes (root mean square), with the largest misses on wide gaps. Their differences between two substrates under one metal beat predicting none, though for electrons only narrowly without the gaps of over 5 eV, but those between two metals on one substrate didn't: they were 0.44 eV off against 0.38, though 70% of those measured at 0.2 eV or more had the right sign. The works were compared with those of 62 pairs, mostly from liquid drops on ceramics or glass and then raised by 28% (the median by which the solid metals' calculated surface energies exceed their liquids' measured surface tensions), and were 0.76 J/m² too high on average, most of all on nitrides, SiC and diamond, and their differences were worse than predicting none (1.04 against 0.54 J/m²). The dipole is unchecked. Where two metals' barriers were calculated to differ by 0.65 eV or more, the measured difference was typically a third of that, so a ranking of metals is the calculation's, and may not hold in real contacts. The 25 electron barriers that were calculated at 0.6 eV or less, with 1.5 eV or more for holes, were 0.5 eV too low on average. About a fifth of the library was added after this comparison: most of its magnets, ordered alloys and semimetals, every crystal of over 24 atoms, and those with Pr, Nd or a noble gas. Eleven electron barriers with those metals, seven of them Cr's, were then 0.77 eV off, or 0.43 without Cr on BN, which was 2.2 eV too low. Three more were stopped unfinished.", "properties": {"electron barrier": {"bar": "missed, with an error in a change of substrate of 0.63 eV, against a bar of 0.40 and 1.31 for predicting no change", "least_change_taken_as_resolved": "0.65 eV"}, "hole barrier": {"bar": "missed, with an error in a change of substrate of 0.80 eV, against a bar of 0.40 and 1.71 for predicting no change", "least_change_taken_as_resolved": "0.8 eV"}}, "failed": {"a barrier's change between two metals on one substrate": "an error of 0.44 eV, against a bar of 0.40 and 0.38 for predicting no change", "work of separation": "an error in a change of 1.04 J/m², against a bar of 0.45 and 0.54 for predicting no change"}}, "known_limit": "Against measurements of liquid metals on crystals with a gap, this method's works of separation did worse than predicting no change. They are those of ideal, clean faces, and can be many times the measured ones, above all on diamond, SiC and nitrides.", "warnings": ["Under this face, AlInAs₂'s ordered cell has planes with unlike shares of In and Al, where a random alloy's are alike. So its bare levels and the values belong to this ordering and ending, and needn't be the alloy's.", "AlInAs₂ is a small ordered cell, which stands for a crystal whose mixed atoms are usually disordered. Its gap and band edges may differ from a random one's by a few tenths of an eV.", "Nothing tests how far the two crystals would react in time, or whether this interface could be grown. Other faces, endings or oxygen contents can give very different values."], "caution": "Some of these results are doubtful; see the notes after them.", "substrate": {"formula": "AlInAs2", "space_group": "P-4m2", "lattice_lengths_A": [4.14, 4.14, 5.898], "face": "(001)", "cells_in_the_ending": 2, "outer_planes_before_relaxing": "In, As₂ at 1.6 Å, Al₂ at 2.9 Å", "on_the_relaxed_bare_face": "each element's outermost atom lies at a depth of 0.0 Å for In, 0.3 Å for As and 1.7 Å for Al", "hse06_gap_eV": 1.4, "r2scan_rvv10_gap_without_spin_orbit_coupling_eV": 1.22, "spin_orbit_coupling_included": true, "bare_ionisation_energy_eV": 4.9, "bare_electron_affinity_eV": 3.5}, "film": {"formula": "TaN", "space_group": "P-62m", "lattice_lengths_A": [5.193, 5.193, 2.905], "face": "(11-20)", "cells_in_the_ending": 1, "outer_planes_before_relaxing": "N₂, N at 0.5 Å, Ta₃ at 1.0 Å, N₂ at 2.6 Å", "on_the_relaxed_bare_face": "each element's outermost atom lies at a depth of 0.0 Å for N and 0.6 Å for Ta", "note": "The lattice lengths are the unstrained crystal's, and the bare levels the strained film's.", "bare_work_function_eV": 5.09}, "fit": "4 cells of TaN(11-20) on 6 of AlInAs₂(001), with [0001] along [110], in 102.8 Å² and 216 atoms; the film is strained by +0.8% and −2.4% in the plane and +1.1% along its normal", "values": {"electron_barrier_eV": null, "hole_barrier_eV": null, "work_of_separation_J_per_m2": null, "shortest_distance_across_A": 2.19, "interface_dipole_eV": null}, "standard_errors": {"electron_barrier_eV": null, "hole_barrier_eV": null, "interface_dipole_eV": null}, "definitions": {"electron_barrier_eV": "The substrate's conduction edge less the Fermi level.", "hole_barrier_eV": "The Fermi level less the substrate's valence edge.", "work_of_separation_J_per_m2": "The energy to part the interface into two relaxed slabs, with the film still strained.", "shortest_distance_across_A": "The shortest distance between an atom of the substrate and one of the film.", "interface_dipole_eV": "How far joining raises the film's levels against the substrate's, from where a common vacuum level puts them.", "standard_errors": "Rough allowances for tied endings, a field in a slab, charge in r²SCAN's bands or a semimetal's gap on the k-mesh. They aren't statistical, and leave out the method's own error."}, "search": ["AlInAs₂(001) is made neutral by a partly filled outer plane, and ends, before relaxing and in 2 cells of its face, in In, As₂ at 1.6 Å, Al₂ at 2.9 Å", "TaN ends, before relaxing and in one cell of its face, in N₂, N at 0.5 Å, Ta₃ at 1.0 Å, N₂ at 2.6 Å", "AlInAs₂'s indices are on its ordered cell's axes, and its (001) is the (100) face of its parent zincblende"], "other_endings": [], "bonding": "shortest distance across 2.19 Å (N–In, the film's atom first); contacts within 1.17 times their covalent radii and 0.7 Å of both atoms' shortest: N–In 2.9 per nm² at 2.19–2.28 Å", "structure": {"cell_A": [[4.14, 4.14, 0.0], [-12.419, 12.419, 0.0], [0.0, 0.0, 50.4]], "symbols": "In As As Al Al As As In In As As Al Al As As In In As As Al Al As As In In As As Al Al As As In In As As Al Al As As In In As As Al Al As As In In As As Al Al As As In In As As Al Al As As In In As As Al Al As As In In As As Al Al As As In In As As Al Al As As In In As As Al Al As As In Ta Ta Ta N N N Ta Ta Ta N N N Ta Ta Ta N N N Ta Ta Ta N N N Ta Ta Ta N N N Ta Ta Ta N N N Ta Ta Ta N N N Ta Ta Ta N N N Ta Ta Ta N N N Ta Ta Ta N N N Ta Ta Ta N N N Ta Ta Ta N N N Ta Ta Ta N N N Ta Ta Ta N N N Ta Ta Ta N N N Ta Ta Ta N N N Ta Ta Ta N N N Ta Ta Ta N N N Ta Ta Ta N N N Ta Ta Ta N N N", "substrate_atoms": 96, "positions_from_the_learned_potential_A": [[-0.0, 0.01, 7.58], [0.0, 5.82, 7.78], [-0.0, 2.47, 7.78], [-10.35, 14.49, 9.21], [2.07, 6.21, 9.21], [2.09, 4.14, 10.58], [-2.09, 4.14, 10.58], [0.0, 0.0, 12.18], [-0.0, 4.14, 12.18], [0.0, 6.21, 13.78], [-0.0, 2.07, 13.78], [2.07, 2.07, 15.13], [-2.07, 2.07, 15.13], [2.07, 4.14, 16.48], [-2.07, 4.14, 16.48], [0.0, 0.0, 18.08], [-0.0, 4.14, 18.08], [0.0, 6.21, 19.68], [-0.0, 2.07, 19.68], [2.07, 2.07, 21.03], [-2.07, 2.07, 21.03], [2.07, 4.14, 22.38], [-2.07, 4.14, 22.38], [0.0, 0.0, 23.98], [-0.0, 4.14, 23.98], [0.01, 6.2, 25.55], [0.01, 2.08, 25.57], [-10.33, 14.51, 26.95], [-2.07, 2.08, 26.94], [2.42, 4.16, 28.32], [-2.47, 4.17, 28.29], [-0.03, 4.21, 28.97], [-4.14, 4.15, 7.58], [-4.14, 9.96, 7.78], [-4.14, 6.61, 7.78], [-2.07, 6.21, 9.21], [-2.07, 10.35, 9.21], [-2.05, 8.28, 10.58], [-6.23, 8.28, 10.58], [-4.14, 4.14, 12.18], [-4.14, 8.28, 12.18], [-4.14, 10.35, 13.78], [-4.14, 6.21, 13.78], [-2.07, 6.21, 15.13], [-6.21, 6.21, 15.13], [-2.07, 8.28, 16.48], [-6.21, 8.28, 16.48], [-4.14, 4.14, 18.08], [-4.14, 8.28, 18.08], [-4.14, 10.35, 19.68], [-4.14, 6.21, 19.68], [-2.07, 6.21, 21.03], [-6.21, 6.21, 21.03], [-2.07, 8.28, 22.38], [-6.21, 8.28, 22.38], [-4.14, 4.14, 23.98], [-4.14, 8.28, 23.98], [-4.16, 10.34, 25.57], [-4.15, 6.22, 25.54], [-2.07, 6.22, 26.91], [-2.08, 10.34, 26.94], [-1.68, 8.26, 28.3], [-6.57, 8.26, 28.32], [-4.12, 8.2, 28.97], [-8.28, 8.29, 7.58], [-8.28, 14.1, 7.78], [-8.28, 10.75, 7.78], [-6.21, 10.35, 9.21], [-6.21, 14.49, 9.21], [-6.19, 12.42, 10.58], [-10.37, 12.42, 10.58], [-8.28, 8.28, 12.18], [-8.28, 12.42, 12.18], [-8.28, 14.49, 13.78], [-8.28, 10.35, 13.78], [-6.21, 10.35, 15.13], [-10.35, 10.35, 15.13], [-6.21, 12.42, 16.48], [-10.35, 12.42, 16.48], [-8.28, 8.28, 18.08], [-8.28, 12.42, 18.08], [-8.28, 14.49, 19.68], [-8.28, 10.35, 19.68], [-6.21, 10.35, 21.03], [-10.35, 10.35, 21.03], [-6.21, 12.42, 22.38], [-10.35, 12.42, 22.38], [-8.28, 8.28, 23.98], [-8.28, 12.42, 23.98], [-8.27, 14.48, 25.56], [-8.28, 10.36, 25.56], [-6.23, 10.34, 26.96], [-10.35, 10.35, 26.95], [-5.89, 12.43, 28.32], [-10.69, 12.42, 28.31], [-8.29, 12.42, 29.18], [1.04, 3.1, 42.82], [-6.18, 12.39, 42.48], [-8.31, 14.51, 42.48], [-8.27, 12.41, 42.51], [-6.28, 10.41, 41.58], [-10.28, 14.42, 41.57], [-8.28, 12.42, 40.17], [-9.32, 15.52, 39.98], [-5.18, 11.38, 39.98], [1.03, 3.1, 39.42], [-9.45, 13.59, 39.02], [-7.11, 11.24, 39.02], [1.04, 3.1, 37.42], [-6.2, 12.41, 37.39], [-8.28, 14.49, 37.4], [-8.28, 12.42, 36.84], [-6.38, 10.51, 36.35], [-10.17, 14.33, 36.35], [-8.27, 12.42, 34.8], [-9.3, 15.51, 34.77], [-5.18, 11.39, 34.77], [1.05, 3.09, 34.18], [-9.48, 13.61, 33.74], [-7.08, 11.22, 33.73], [1.04, 3.1, 32.13], [-6.15, 12.39, 32.07], [-8.3, 14.54, 32.11], [-8.28, 12.42, 31.49], [-6.39, 10.5, 31.23], [-10.17, 14.33, 31.23], [-5.17, 9.31, 42.82], [0.03, 6.18, 42.48], [-2.1, 8.3, 42.48], [-2.06, 6.2, 42.51], [-0.07, 4.2, 41.58], [-4.07, 8.21, 41.57], [-2.07, 6.21, 40.17], [-3.11, 9.31, 39.98], [1.03, 5.17, 39.98], [-5.18, 9.31, 39.42], [-3.24, 7.38, 39.02], [-0.9, 5.03, 39.02], [-5.17, 9.31, 37.42], [0.01, 6.2, 37.39], [-2.07, 8.28, 37.4], [-2.07, 6.21, 36.84], [-0.17, 4.3, 36.35], [-3.96, 8.12, 36.35], [-2.07, 6.2, 34.79], [-3.1, 9.31, 34.76], [1.03, 5.17, 34.77], [-5.18, 9.32, 34.18], [-3.28, 7.43, 33.72], [-0.86, 4.98, 33.72], [-5.17, 9.33, 32.13], [0.03, 6.21, 32.1], [-2.06, 8.3, 32.07], [-2.07, 6.21, 31.58], [-0.16, 4.33, 31.15], [-3.97, 8.09, 31.16], [3.11, 5.17, 42.82], [-8.25, 10.32, 42.48], [-10.38, 12.44, 42.48], [-6.2, 14.48, 42.51], [-4.21, 12.48, 41.58], [-8.21, 16.49, 41.57], [-6.21, 14.49, 40.17], [-11.39, 13.45, 39.98], [-7.25, 9.31, 39.98], [3.1, 5.17, 39.42], [-7.38, 15.66, 39.02], [-5.04, 13.31, 39.02], [3.11, 5.17, 37.42], [-8.27, 10.34, 37.39], [-10.35, 12.42, 37.4], [-6.21, 14.48, 36.84], [-4.31, 12.58, 36.35], [-12.24, 12.26, 36.35], [-6.21, 14.48, 34.8], [-11.37, 13.44, 34.77], [-7.25, 9.32, 34.77], [3.11, 5.17, 34.16], [-11.55, 11.55, 33.76], [-5.0, 13.28, 33.75], [-1.05, 1.06, 32.11], [-8.24, 10.3, 32.1], [-10.4, 12.45, 32.08], [-10.34, 10.35, 31.61], [-8.43, 8.47, 31.24], [-8.12, 16.37, 31.25], [-3.1, 11.38, 42.82], [-2.04, 4.11, 42.48], [-4.17, 6.23, 42.48], [0.01, 8.27, 42.51], [2.0, 6.27, 41.58], [-2.0, 10.28, 41.57], [-0.0, 8.28, 40.17], [-5.18, 7.24, 39.98], [-1.04, 3.1, 39.98], [-3.11, 11.38, 39.42], [-1.17, 9.45, 39.02], [1.17, 7.1, 39.02], [-3.1, 11.38, 37.42], [-2.06, 4.13, 37.39], [-4.14, 6.21, 37.4], [0.0, 8.28, 36.84], [1.9, 6.37, 36.35], [-6.03, 6.05, 36.35], [-4.14, 4.14, 34.8], [-5.16, 7.24, 34.77], [-1.04, 3.1, 34.76], [-7.24, 7.24, 34.16], [-1.21, 9.48, 33.74], [-2.93, 2.93, 33.74], [-7.22, 7.23, 32.11], [-2.06, 4.11, 32.07], [-4.16, 6.21, 32.1], [-4.13, 4.14, 31.62], [1.86, 6.39, 31.19], [-6.0, 6.03, 31.2]], "relaxed_positions_A": [[-0.0, 0.01, 7.58], [0.0, 5.82, 7.78], [-0.0, 2.47, 7.78], [-10.35, 14.49, 9.21], [2.07, 6.21, 9.21], [2.09, 4.14, 10.58], [-2.09, 4.14, 10.58], [0.0, 0.0, 12.18], [0.0, 4.14, 12.18], [0.0, 6.21, 13.78], [0.0, 2.07, 13.78], [2.07, 2.07, 15.13], [-2.07, 2.07, 15.13], [2.07, 4.14, 16.48], [-2.07, 4.14, 16.48], [0.0, 0.0, 18.08], [0.0, 4.14, 18.08], [0.0, 6.21, 19.68], [0.0, 2.07, 19.68], [2.07, 2.07, 21.03], [-2.07, 2.07, 21.03], [2.07, 4.14, 22.38], [-2.07, 4.14, 22.38], [0.0, 0.0, 23.98], [0.0, 4.14, 23.98], [0.01, 6.19, 25.55], [0.02, 2.09, 25.57], [-10.33, 14.5, 26.95], [-2.06, 2.08, 26.92], [2.41, 4.16, 28.31], [-2.42, 4.16, 28.28], [-0.01, 4.19, 29.14], [-4.14, 4.15, 7.58], [-4.14, 9.96, 7.78], [-4.14, 6.61, 7.78], [-2.07, 6.21, 9.21], [-2.07, 10.35, 9.21], [-2.05, 8.28, 10.58], [-6.23, 8.28, 10.58], [-4.14, 4.14, 12.18], [-4.14, 8.28, 12.18], [-4.14, 10.35, 13.78], [-4.14, 6.21, 13.78], [-2.07, 6.21, 15.13], [-6.21, 6.21, 15.13], [-2.07, 8.28, 16.48], [-6.21, 8.28, 16.48], [-4.14, 4.14, 18.08], [-4.14, 8.28, 18.08], [-4.14, 10.35, 19.68], [-4.14, 6.21, 19.68], [-2.07, 6.21, 21.03], [-6.21, 6.21, 21.03], [-2.07, 8.28, 22.38], [-6.21, 8.28, 22.38], [-4.14, 4.14, 23.98], [-4.14, 8.28, 23.98], [-4.16, 10.33, 25.57], [-4.15, 6.23, 25.55], [-2.07, 6.21, 26.89], [-2.07, 10.34, 26.92], [-1.71, 8.26, 28.28], [-6.55, 8.26, 28.31], [-4.12, 8.23, 29.14], [-8.28, 8.29, 7.58], [-8.28, 14.1, 7.78], [-8.28, 10.75, 7.78], [-6.21, 10.35, 9.21], [-6.21, 14.49, 9.21], [-6.19, 12.42, 10.58], [-10.37, 12.42, 10.58], [-8.28, 8.28, 12.18], [-8.28, 12.42, 12.18], [-8.28, 14.49, 13.78], [-8.28, 10.35, 13.78], [-6.21, 10.35, 15.13], [-10.35, 10.35, 15.13], [-6.21, 12.42, 16.48], [-10.35, 12.42, 16.48], [-8.28, 8.28, 18.08], [-8.28, 12.42, 18.08], [-8.28, 14.49, 19.68], [-8.28, 10.35, 19.68], [-6.21, 10.35, 21.03], [-10.35, 10.35, 21.03], [-6.21, 12.42, 22.38], [-10.35, 12.42, 22.38], [-8.28, 8.28, 23.98], [-8.28, 12.42, 23.98], [-8.27, 14.47, 25.56], [-8.28, 10.37, 25.56], [-6.23, 10.34, 26.95], [-10.35, 10.35, 26.93], [-5.91, 12.43, 28.32], [-10.65, 12.41, 28.32], [-8.28, 12.42, 29.32], [1.04, 3.1, 42.95], [-6.18, 12.39, 42.61], [-8.31, 14.52, 42.61], [-8.27, 12.42, 42.64], [-6.28, 10.41, 41.71], [-10.28, 14.42, 41.7], [-8.28, 12.42, 40.3], [-9.31, 15.52, 40.11], [-5.17, 11.38, 40.11], [1.04, 3.11, 39.55], [-9.45, 13.59, 39.15], [-7.1, 11.25, 39.15], [1.04, 3.11, 37.56], [-6.2, 12.41, 37.53], [-8.28, 14.49, 37.53], [-8.28, 12.42, 36.97], [-6.38, 10.51, 36.48], [-10.17, 14.33, 36.48], [-8.28, 12.42, 34.92], [-9.29, 15.51, 34.91], [-5.19, 11.4, 34.91], [1.04, 3.1, 34.37], [-9.48, 13.62, 33.87], [-7.07, 11.21, 33.87], [1.05, 3.1, 32.33], [-6.15, 12.39, 32.22], [-8.3, 14.55, 32.24], [-8.28, 12.42, 31.61], [-6.37, 10.5, 31.37], [-10.19, 14.34, 31.37], [-5.17, 9.31, 42.95], [0.03, 6.18, 42.61], [-2.1, 8.31, 42.61], [-2.06, 6.21, 42.64], [-0.07, 4.2, 41.71], [-4.07, 8.21, 41.7], [-2.07, 6.21, 40.3], [-3.1, 9.31, 40.11], [1.04, 5.18, 40.11], [-5.17, 9.32, 39.55], [-3.24, 7.38, 39.15], [-0.9, 5.04, 39.15], [-5.17, 9.32, 37.56], [0.01, 6.2, 37.53], [-2.07, 8.28, 37.53], [-2.07, 6.21, 36.97], [-0.17, 4.3, 36.48], [-3.96, 8.12, 36.48], [-2.07, 6.21, 34.91], [-3.09, 9.31, 34.91], [1.03, 5.18, 34.91], [-5.18, 9.32, 34.37], [-3.29, 7.44, 33.87], [-0.85, 4.98, 33.87], [-5.18, 9.32, 32.33], [0.03, 6.2, 32.25], [-2.07, 8.31, 32.23], [-2.07, 6.21, 31.73], [-0.16, 4.3, 31.32], [-3.98, 8.12, 31.32], [3.11, 5.17, 42.95], [-8.25, 10.32, 42.61], [-10.38, 12.45, 42.61], [-6.2, 14.48, 42.64], [-4.21, 12.48, 41.71], [-8.21, 16.49, 41.7], [-6.21, 14.49, 40.3], [-11.38, 13.45, 40.11], [-7.24, 9.32, 40.11], [3.11, 5.18, 39.55], [-7.38, 15.66, 39.15], [-5.03, 13.32, 39.15], [3.11, 5.18, 37.56], [-8.27, 10.34, 37.53], [-10.35, 12.42, 37.53], [-6.21, 14.49, 36.97], [-4.31, 12.58, 36.48], [-12.24, 12.26, 36.48], [-6.21, 14.49, 34.92], [-11.37, 13.44, 34.91], [-7.26, 9.32, 34.91], [3.11, 5.17, 34.36], [-11.55, 11.57, 33.89], [-5.0, 13.27, 33.89], [-1.05, 1.05, 32.31], [-8.25, 10.29, 32.24], [-10.4, 12.44, 32.22], [-10.35, 10.35, 31.74], [-8.43, 8.44, 31.4], [-8.13, 16.4, 31.39], [-3.1, 11.38, 42.95], [-2.04, 4.11, 42.61], [-4.17, 6.24, 42.61], [0.01, 8.28, 42.64], [2.0, 6.27, 41.71], [-2.0, 10.28, 41.7], [0.0, 8.28, 40.3], [-5.17, 7.24, 40.11], [-1.03, 3.11, 40.11], [-3.1, 11.39, 39.55], [-1.17, 9.45, 39.15], [1.17, 7.11, 39.15], [-3.1, 11.38, 37.56], [-2.06, 4.13, 37.53], [-4.14, 6.21, 37.53], [0.0, 8.28, 36.97], [1.9, 6.37, 36.48], [-6.03, 6.05, 36.48], [-4.14, 4.14, 34.92], [-5.16, 7.24, 34.91], [-1.04, 3.11, 34.91], [-7.24, 7.25, 34.36], [-1.22, 9.5, 33.89], [-2.92, 2.92, 33.89], [-7.22, 7.23, 32.31], [-2.07, 4.11, 32.23], [-4.17, 6.22, 32.25], [-4.14, 4.14, 31.8], [1.89, 6.38, 31.36], [-6.02, 6.04, 31.35]], "largest_force_eV_per_A": 0.066}, "notes_on_the_results": {"warnings": ["AlInAs₂'s bare levels, and so the dipole, are those of its partly filled plane, and may be far from a real surface's. So may the line-up, where the crystals hardly bond.", "The Fermi level has reached r²SCAN's own valence band, whose carriers hold it back, so the barriers are less sure. The edges are read just behind the relaxed atoms.", "Alone, the slab of AlInAs₂ has rearranged, moving an atom of In by 1.2 Å. Its bare levels are that slab's, and the work is measured against it.", "Alone, the slab of TaN has rearranged, moving an atom of Ta by 1.5 Å. Its bare levels are that slab's, and the work is measured against it.", "The joined cell is the search's own, and wasn't started again from the lower bare film, so it may not be the lowest. A lower one would have a higher work, and could have another line-up and dipole.", "The comparison with measurements had each search's own bare slabs and joined cell, so it doesn't test a work that is found this way."], "why_null": "Values of work_of_separation_J_per_m2, electron_barrier_eV, hole_barrier_eV and interface_dipole_eV that aren't known to be sound are left out."}, "run_times": ["structure search with the learned potential PET-MAD and D3 (216 atoms): 497 s on 16 vCPUs (AMD EPYC).", "r²SCAN+rVV10 potentials and edges of a bulk crystal in our DFT code (4 atoms): 4 s on 16 vCPUs (AMD EPYC).", "HSE06 band edges of a bulk crystal in our DFT code (4 atoms): 7 s on 16 vCPUs (AMD EPYC).", "r²SCAN+rVV10 relaxation of a slab in our DFT code, 3 runs (96 to 216 atoms): 206 to 2,461 s each on 16 vCPUs (AMD EPYC).", "r²SCAN+rVV10 single point of a slab in our DFT code (216 atoms): 334 s on 60 vCPUs (Intel Xeon).", "r²SCAN+rVV10 single point of a slab in our DFT code, 2 runs (96 to 120 atoms): 41 to 171 s each on 16 vCPUs (AMD EPYC).", "r²SCAN+rVV10 relaxation of the film that starts from the table's slab in our DFT code (120 atoms): 219 s on 16 vCPUs (Intel Xeon).", "r²SCAN+rVV10 single point of the film that starts from the table's slab in our DFT code (120 atoms): 74 s on 16 vCPUs (Intel Xeon).", "HSE06 band edges of AlInAs₂, at listed points and over the zone, in our DFT code (4 atoms): 10 s on 16 vCPUs (AMD EPYC)."]}